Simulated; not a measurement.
{"material": "P6/mmm YGa₂(0001) on Fm-3m PbS(111)", "family": "metals on semiconductors and insulators", "design": {"substrate": "PbS", "film": "YGa2", "fit": 1}, "method": "One abrupt interface between two stoichiometric slabs in vacuum, at 0 K, with the film strained to the substrate. Indices are on the axes of each space group's standard setting. Each crystal was relaxed beforehand in r²SCAN+rVV10 in VASP. The learned potential PET-MAD ranked its faces and endings, and with D3 chose the arrangement, and but for magnetic metals and some other magnets set the film's thinning and inner displacements and each slab's far face, which DFT holds as they are. r²SCAN+rVV10 in our DFT code (PAW, 480 eV, dipole correction) relaxed up to 6 Å on each side of the interface, and the same atoms of each slab alone, for up to three pairs of endings. The values are those of the pair with the highest work of separation less the cost of its two cuts, which is the potential's less what the bare slabs gain in DFT. Band edges are those of the unstrained bulk crystals in HSE06, plus any spin–orbit shift, lined up by the atoms' potentials in each slab's middle, and followed to the interface along any field there. The spin–orbit shifts of PbS are HSE06's own, on that build. They're how far the whole zone's edges move, against the mean potential, when the coupling is turned on.", "check_against_measurements": {"summary": "The barriers were compared with published measurements on 249 pairs, whatever face was measured and with a pair's two barriers related by its measured gap, and were 0.45 eV off for electrons and 0.53 for holes (root mean square), with the largest misses on wide gaps. Their differences between two substrates under one metal beat predicting none, though for electrons only narrowly without the gaps of over 5 eV, but those between two metals on one substrate didn't: they were 0.44 eV off against 0.38, though 70% of those measured at 0.2 eV or more had the right sign. The works were compared with those of 62 pairs, mostly from liquid drops on ceramics or glass and then raised by 28% (the median by which the solid metals' calculated surface energies exceed their liquids' measured surface tensions), and were 0.76 J/m² too high on average, most of all on nitrides, SiC and diamond, and their differences were worse than predicting none (1.04 against 0.54 J/m²). The dipole is unchecked. Where two metals' barriers were calculated to differ by 0.65 eV or more, the measured difference was typically a third of that, so a ranking of metals is the calculation's, and may not hold in real contacts. The 25 electron barriers that were calculated at 0.6 eV or less, with 1.5 eV or more for holes, were 0.5 eV too low on average. About a fifth of the library was added after this comparison: most of its magnets, ordered alloys and semimetals, every crystal of over 24 atoms, and those with Pr, Nd or a noble gas. Eleven electron barriers with those metals, seven of them Cr's, were then 0.77 eV off, or 0.43 without Cr on BN, which was 2.2 eV too low. Three more were stopped unfinished.", "properties": {"electron barrier": {"bar": "missed, with an error in a change of substrate of 0.63 eV, against a bar of 0.40 and 1.31 for predicting no change", "least_change_taken_as_resolved": "0.65 eV"}, "hole barrier": {"bar": "missed, with an error in a change of substrate of 0.80 eV, against a bar of 0.40 and 1.71 for predicting no change", "least_change_taken_as_resolved": "0.8 eV"}}, "failed": {"a barrier's change between two metals on one substrate": "an error of 0.44 eV, against a bar of 0.40 and 0.38 for predicting no change", "work of separation": "an error in a change of 1.04 J/m², against a bar of 0.45 and 0.54 for predicting no change"}}, "known_limit": "Against measurements of liquid metals on crystals with a gap, this method's works of separation did worse than predicting no change. They are those of ideal, clean faces, and can be many times the measured ones, above all on diamond, SiC and nitrides. Our DFT code often warns that a k-mesh, which is shifted off Γ, lacks the crystal's symmetry. For 107 bulk crystals with that warning, the HSE06 gaps were within 0.1 eV of VASP's. Its effect on the slabs is untested.", "warnings": ["Nothing tests how far the two crystals would react in time, or whether this interface could be grown. Other faces, endings or oxygen contents can give very different values."], "caution": "Some of these results are doubtful; see the notes after them.", "substrate": {"formula": "PbS", "space_group": "Fm-3m", "lattice_lengths_A": [5.944, 5.944, 5.944], "face": "(111)", "cells_in_the_ending": 2, "outer_planes_before_relaxing": "Pb, S₂ at 1.7 Å", "on_the_relaxed_bare_face": "each element's outermost atom lies at a depth of 0.0 Å for Pb and 1.3 Å for S", "hse06_gap_eV": 0.3, "r2scan_rvv10_gap_without_spin_orbit_coupling_eV": 0.59, "spin_orbit_coupling_included": true, "bare_ionisation_energy_eV": 4.01, "bare_electron_affinity_eV": 3.71}, "film": {"formula": "YGa2", "space_group": "P6/mmm", "lattice_lengths_A": [4.164, 4.164, 4.111], "face": "(0001)", "cells_in_the_ending": 1, "outer_planes_before_relaxing": "Y, Ga₂ at 2.1 Å", "on_the_relaxed_bare_face": "each element's outermost atom lies at a depth of 0.0 Å for Y and 1.8 Å for Ga", "note": "The lattice lengths are the unstrained crystal's, and the bare levels the strained film's.", "bare_work_function_eV": 3.57}, "fit": "2 cells of YGa₂(0001) on 2 of PbS(111), with [11-20] along [10-1], in 30.6 Å² and 46 atoms; the film is strained by +0.9% and +0.9% in the plane and −1.1% along its normal", "values": {"electron_barrier_eV": null, "hole_barrier_eV": null, "work_of_separation_J_per_m2": 2.39, "shortest_distance_across_A": 2.62, "interface_dipole_eV": null}, "standard_errors": {"electron_barrier_eV": null, "hole_barrier_eV": null, "interface_dipole_eV": null}, "definitions": {"electron_barrier_eV": "The substrate's conduction edge less the Fermi level.", "hole_barrier_eV": "The Fermi level less the substrate's valence edge.", "work_of_separation_J_per_m2": "The energy to part the interface into two relaxed slabs, with the film still strained.", "shortest_distance_across_A": "The shortest distance between an atom of the substrate and one of the film.", "interface_dipole_eV": "How far joining raises the film's levels against the substrate's, from where a common vacuum level puts them.", "standard_errors": "Rough allowances for tied endings, a field in a slab, charge in r²SCAN's bands or a semimetal's gap on the k-mesh. They aren't statistical, and leave out the method's own error."}, "search": ["the learned potential PET-MAD, with D3's dispersion, relaxed 32 placings of 2 pairs of endings, and has a work of separation of 2.31 J/m² for this one", "PbS(111) is made neutral by a partly filled outer plane, and ends, before relaxing and in 2 cells of its face, in Pb, S₂ at 1.7 Å", "YGa₂ ends, before relaxing and in one cell of its face, in Y, Ga₂ at 2.1 Å"], "other_endings": [], "bonding": "shortest distance across 2.62 Å (Y–S, the film's atom first); contacts within 1.17 times their covalent radii and 0.7 Å of both atoms' shortest: Y–S 13.1 per nm² at 2.62–2.78 Å, Y–Pb 6.5 per nm² at 3.27 Å", "structure": {"cell_A": [[4.203, 0.0, 0.0], [0.0, 7.28, 0.0], [0.0, 0.0, 48.0]], "symbols": "Pb S S Pb Pb S S Pb Pb S S Pb Pb S S Pb Pb S S Pb Pb S S Pb Pb S S Pb Ga Ga Y Ga Ga Y Ga Ga Y Ga Ga Y Ga Ga Y Ga Ga Y", "substrate_atoms": 28, "positions_from_the_learned_potential_A": [[2.11, 6.24, 6.6], [0.0, 5.03, 7.91], [2.1, 1.09, 8.12], [4.2, 0.05, 9.75], [2.11, 3.64, 9.75], [2.1, 5.99, 11.52], [0.0, 2.51, 11.42], [2.1, 1.21, 13.2], [0.0, 4.85, 13.2], [0.0, 0.0, 14.92], [2.1, 3.64, 14.92], [0.0, 2.43, 16.63], [2.1, 6.07, 16.63], [2.1, 1.21, 18.35], [0.0, 4.85, 18.35], [2.1, 3.64, 20.06], [0.0, 0.0, 20.06], [0.0, 2.43, 21.78], [2.1, 6.07, 21.78], [0.0, 4.85, 23.5], [2.1, 1.21, 23.5], [2.1, 3.69, 25.13], [0.0, 7.19, 25.33], [2.1, 6.08, 26.91], [4.2, 2.52, 27.04], [4.2, 6.41, 30.16], [2.09, 1.23, 28.5], [2.09, 3.82, 29.32], [2.09, 5.41, 41.4], [4.19, 6.63, 41.4], [2.1, 0.56, 39.62], [2.09, 5.42, 37.59], [4.2, 6.63, 37.6], [2.09, 0.63, 35.59], [2.09, 5.46, 33.43], [4.19, 6.64, 33.96], [2.09, 0.48, 31.16], [4.19, 1.77, 41.4], [2.09, 2.99, 41.4], [4.2, 4.2, 39.62], [4.2, 1.78, 37.59], [2.1, 2.99, 37.6], [4.2, 4.13, 35.58], [4.19, 1.72, 33.27], [2.09, 2.97, 33.73], [4.2, 4.3, 31.69]], "relaxed_positions_A": [[2.11, 6.24, 6.6], [0.0, 5.03, 7.91], [2.1, 1.09, 8.12], [4.2, 0.05, 9.75], [2.11, 3.64, 9.75], [2.1, 5.99, 11.52], [0.0, 2.51, 11.42], [2.1, 1.21, 13.2], [0.0, 4.85, 13.2], [0.0, 0.0, 14.92], [2.1, 3.64, 14.92], [0.0, 2.43, 16.63], [2.1, 6.07, 16.63], [2.1, 1.21, 18.35], [0.0, 4.85, 18.35], [2.1, 3.64, 20.06], [0.0, 0.0, 20.06], [0.0, 2.43, 21.78], [2.1, 6.07, 21.78], [0.0, 4.85, 23.5], [2.1, 1.21, 23.5], [2.1, 3.69, 25.15], [0.0, 7.2, 25.27], [2.1, 6.06, 26.85], [4.2, 2.47, 27.02], [4.2, 6.43, 30.18], [2.1, 1.24, 28.53], [2.1, 3.81, 29.29], [2.09, 5.41, 41.49], [4.19, 6.62, 41.49], [2.1, 0.56, 39.71], [2.09, 5.41, 37.68], [4.2, 6.63, 37.69], [2.09, 0.6, 35.66], [2.09, 5.47, 33.51], [4.2, 6.65, 33.96], [2.1, 0.49, 31.2], [4.19, 1.77, 41.49], [2.09, 2.98, 41.49], [4.2, 4.2, 39.71], [4.2, 1.77, 37.68], [2.1, 2.99, 37.69], [4.2, 4.16, 35.67], [4.2, 1.75, 33.32], [2.09, 2.98, 33.8], [4.2, 4.32, 31.75]], "largest_force_eV_per_A": 0.039}, "notes_on_the_results": {"warnings": ["PbS's bare levels, and so the dipole, are those of its partly filled plane, and may be far from a real surface's. So may the line-up, where the crystals hardly bond.", "Spin–orbit coupling may close or invert PbS's gap, so its edges may be out by a few tenths of an eV.", "The joined cell has rearranged, moving an atom of S in PbS by 2.2 Å, and another search could end elsewhere.", "The crystals have begun to react or mix, and the values include that. These atoms have lost at least half of their shortest bonds to their own crystal, and are bonded to the other: 1 S of PbS (from Pb to Y).", "The comparison with measurements had no search of the whole zone, and took every spin–orbit shift from r²SCAN, so it doesn't test how the edges of PbS are found here."], "why_null": "Values of electron_barrier_eV, hole_barrier_eV and interface_dipole_eV that aren't known to be sound are left out."}, "run_times": ["structure search with the learned potential PET-MAD and D3 (46 atoms): 123 s on 16 vCPUs (AMD EPYC).", "r²SCAN+rVV10 potentials and edges of a bulk crystal in our DFT code (2 atoms): 5 s on 16 vCPUs (AMD EPYC).", "HSE06 band edges of a bulk crystal in our DFT code (2 atoms): 8 s on 16 vCPUs (AMD EPYC).", "r²SCAN+rVV10 relaxation of a slab in our DFT code, 2 runs (28 to 46 atoms): 21 to 146 s each on 16 vCPUs (AMD EPYC, Intel Xeon).", "r²SCAN+rVV10 single point of a slab in our DFT code, 2 runs (28 to 46 atoms): 57 to 187 s each on 16 vCPUs (AMD EPYC, Intel Xeon).", "r²SCAN+rVV10 relaxation of a slab in our DFT code (18 atoms): 117 s on 16 vCPUs (Intel Xeon).", "r²SCAN+rVV10 single point of a slab in our DFT code (18 atoms): 80 s on 16 vCPUs (Intel Xeon).", "HSE06 band edges of PbS, at listed points and over the zone, in our DFT code (2 atoms): 9 s on 16 vCPUs (AMD EPYC).", "HSE06 band edges of PbS over the zone, without and with spin–orbit coupling, each started from r²SCAN, in our DFT code (2 atoms): 54 s on 16 vCPUs (Intel Xeon)."]}